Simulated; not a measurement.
{"series": "Rh clusters on W(110)", "what_changes": "the number of atoms", "about": "These values are gathered from the members' own records, and the series may have further members that aren't given here. A pair of members is compared in the methods that have both. The methods disagree on it if two put it in opposite orders, each by more than any stated margin, and it's otherwise too close to tell if one is within that margin. Signs are counted likewise. A percentage is null where the mean size is within the margin. Agreement between methods doesn't show that they're right.", "quantities": [{"quantity": "binding of the last atom, against a lone adatom, in eV", "methods_and_checks": ["Slab DFT in our DFT code, on the lowest flat and heaped clusters that a search with learned potentials and DFT found. Each semilocal method relaxed those, and any hybrid's or VASP's values are single points. A positive binding is a gain. One that breaks or much stretches a bond of the slab counts as reacted, and is used only where no other was found, or where most clusters react. A cluster is heaped if an atom sits on top of others, or stands over 1.2 Å above one and clearly further from the slab, so an upright one counts. Any other is called flat, and can be tilted, puckered or even three-dimensional. Either may be a saddle. This method missed our own marks against measurements. In r²SCAN+rVV10, dimers' binding on metals had a median error of 47% (0.09 eV; always guessing the measured median gives 34%), too strong in 6 of 14, with the right sign in 10 of 11 changes over 0.1 eV. Lone atoms' binding, nearly all on metals, had a median error of 26% (0.53 eV; always guessing the measured median gives 15%), too strong in 21 of 26, with the right sign in 48 of 62 changes over 0.1 eV. Whether the flat cluster of six is the lower gave the observed wetting in 50 of 59 pairs, and wrongly said 'wets' in 9 and 'does not wet' in 0, while guessing that metals alone are wetted gets 50. No nitride, silica or passivated face was among these. The search can miss a form's lowest cluster, and the slab, its mesh or a sheet's cell can be too small. A search of twice the effort from another seed, on 25 random pairs whose surface mostly stays intact, ended over 0.1 eV lower for 8 of 129 structures and as much higher for 1 (by at most 1.2 eV, or 11% of that one's binding against free atoms). It found 6 forms that the first hadn't, and missed 3. With a denser mesh (and a metal one layer thicker) or a wider sheet, the binding per atom of 12 clusters of four against free atoms moved by at most 0.09 eV (2%). Heaped less flat moved by at most 0.11 eV (10% of its mean size), but for one case whose new search missed the lowest heap, by 2.0 eV."], "members": [{"member": "2 atoms", "r²SCAN+rVV10": 0.05, "RPBE": -0.02, "PBEsol": 0.08}, {"member": "3 atoms", "r²SCAN+rVV10": 0.25, "RPBE": 0.15, "PBEsol": 0.27}, {"member": "4 atoms", "r²SCAN+rVV10": 0.31, "RPBE": 0.21, "PBEsol": 0.32}, {"member": "5 atoms", "r²SCAN+rVV10": 0.28, "RPBE": 0.19, "PBEsol": 0.31}, {"member": "6 atoms", "r²SCAN+rVV10": 0.18, "RPBE": 0.09, "PBEsol": 0.22}], "agreement": {"margin": 0.05, "all methods": {"on_each_member's_sign": {"agree": 4, "disagree": 0, "too_close_to_tell": 1}, "on_each_pair's_order": {"agree": 6, "disagree": 0, "too_close_to_tell": 4}}, "RPBE against r²SCAN+rVV10": {"on_each_member's_sign": {"agree": 4, "disagree": 0, "too_close_to_tell": 1}, "on_each_pair's_order": {"agree": 8, "disagree": 0, "too_close_to_tell": 2}, "mean_difference": -0.09, "mean_absolute_difference_as_percent_of_the_mean_size": 42.1, "mean_absolute_difference_in_changes_between_members_as_percent_of_their_mean_size": 11.3}, "PBEsol against r²SCAN+rVV10": {"on_each_member's_sign": {"agree": 4, "disagree": 0, "too_close_to_tell": 1}, "on_each_pair's_order": {"agree": 6, "disagree": 0, "too_close_to_tell": 4}, "mean_difference": 0.026, "mean_absolute_difference_as_percent_of_the_mean_size": 12.1, "mean_absolute_difference_in_changes_between_members_as_percent_of_their_mean_size": 11.3}}}, {"quantity": "energy per atom over the bulk metal, in eV", "methods_and_checks": ["Slab DFT in our DFT code, on the lowest flat and heaped clusters that a search with learned potentials and DFT found. Each semilocal method relaxed those, and any hybrid's or VASP's values are single points. A positive binding is a gain. One that breaks or much stretches a bond of the slab counts as reacted, and is used only where no other was found, or where most clusters react. A cluster is heaped if an atom sits on top of others, or stands over 1.2 Å above one and clearly further from the slab, so an upright one counts. Any other is called flat, and can be tilted, puckered or even three-dimensional. Either may be a saddle. This method missed our own marks against measurements. In r²SCAN+rVV10, dimers' binding on metals had a median error of 47% (0.09 eV; always guessing the measured median gives 34%), too strong in 6 of 14, with the right sign in 10 of 11 changes over 0.1 eV. Lone atoms' binding, nearly all on metals, had a median error of 26% (0.53 eV; always guessing the measured median gives 15%), too strong in 21 of 26, with the right sign in 48 of 62 changes over 0.1 eV. Whether the flat cluster of six is the lower gave the observed wetting in 50 of 59 pairs, and wrongly said 'wets' in 9 and 'does not wet' in 0, while guessing that metals alone are wetted gets 50. No nitride, silica or passivated face was among these. The search can miss a form's lowest cluster, and the slab, its mesh or a sheet's cell can be too small. A search of twice the effort from another seed, on 25 random pairs whose surface mostly stays intact, ended over 0.1 eV lower for 8 of 129 structures and as much higher for 1 (by at most 1.2 eV, or 11% of that one's binding against free atoms). It found 6 forms that the first hadn't, and missed 3. With a denser mesh (and a metal one layer thicker) or a wider sheet, the binding per atom of 12 clusters of four against free atoms moved by at most 0.09 eV (2%). Heaped less flat moved by at most 0.11 eV (10% of its mean size), but for one case whose new search missed the lowest heap, by 2.0 eV."], "members": [{"member": "2 atoms", "r²SCAN+rVV10": -0.55, "RPBE": -0.76, "PBEsol": -0.45}, {"member": "3 atoms", "r²SCAN+rVV10": -0.63, "RPBE": -0.81, "PBEsol": -0.53}, {"member": "4 atoms", "r²SCAN+rVV10": -0.68, "RPBE": -0.85, "PBEsol": -0.58}, {"member": "5 atoms", "r²SCAN+rVV10": -0.71, "RPBE": -0.87, "PBEsol": -0.61}, {"member": "6 atoms", "r²SCAN+rVV10": -0.71, "RPBE": -0.87, "PBEsol": -0.61}], "agreement": {"margin": 0.04, "all methods": {"on_each_member's_sign": {"agree": 5, "disagree": 0}, "on_each_pair's_order": {"agree": 6, "disagree": 0, "too_close_to_tell": 4}}, "RPBE against r²SCAN+rVV10": {"on_each_member's_sign": {"agree": 5, "disagree": 0}, "on_each_pair's_order": {"agree": 6, "disagree": 0, "too_close_to_tell": 4}, "mean_difference": -0.176, "mean_absolute_difference_as_percent_of_the_mean_size": 26.8, "mean_absolute_difference_in_changes_between_members_as_percent_of_their_mean_size": 30.0}, "PBEsol against r²SCAN+rVV10": {"on_each_member's_sign": {"agree": 5, "disagree": 0}, "on_each_pair's_order": {"agree": 7, "disagree": 0, "too_close_to_tell": 3}, "mean_difference": 0.1, "mean_absolute_difference_as_percent_of_the_mean_size": 15.2, "mean_absolute_difference_in_changes_between_members_as_percent_of_their_mean_size": 0.0}}}, {"quantity": "heaped less flat, for the whole cluster (positive if flat is lower), in eV", "methods_and_checks": ["Slab DFT in our DFT code, on the lowest flat and heaped clusters that a search with learned potentials and DFT found. Each semilocal method relaxed those, and any hybrid's or VASP's values are single points. A positive binding is a gain. One that breaks or much stretches a bond of the slab counts as reacted, and is used only where no other was found, or where most clusters react. A cluster is heaped if an atom sits on top of others, or stands over 1.2 Å above one and clearly further from the slab, so an upright one counts. Any other is called flat, and can be tilted, puckered or even three-dimensional. Either may be a saddle. This method missed our own marks against measurements. In r²SCAN+rVV10, dimers' binding on metals had a median error of 47% (0.09 eV; always guessing the measured median gives 34%), too strong in 6 of 14, with the right sign in 10 of 11 changes over 0.1 eV. Lone atoms' binding, nearly all on metals, had a median error of 26% (0.53 eV; always guessing the measured median gives 15%), too strong in 21 of 26, with the right sign in 48 of 62 changes over 0.1 eV. Whether the flat cluster of six is the lower gave the observed wetting in 50 of 59 pairs, and wrongly said 'wets' in 9 and 'does not wet' in 0, while guessing that metals alone are wetted gets 50. No nitride, silica or passivated face was among these. The search can miss a form's lowest cluster, and the slab, its mesh or a sheet's cell can be too small. A search of twice the effort from another seed, on 25 random pairs whose surface mostly stays intact, ended over 0.1 eV lower for 8 of 129 structures and as much higher for 1 (by at most 1.2 eV, or 11% of that one's binding against free atoms). It found 6 forms that the first hadn't, and missed 3. With a denser mesh (and a metal one layer thicker) or a wider sheet, the binding per atom of 12 clusters of four against free atoms moved by at most 0.09 eV (2%). Heaped less flat moved by at most 0.11 eV (10% of its mean size), but for one case whose new search missed the lowest heap, by 2.0 eV."], "members": [{"member": "3 atoms", "r²SCAN+rVV10": 3.8, "RPBE": 3.42, "PBEsol": 3.81}, {"member": "5 atoms", "r²SCAN+rVV10": 3.39, "RPBE": 3.19, "PBEsol": 3.13}, {"member": "6 atoms", "r²SCAN+rVV10": 3.39, "RPBE": 3.19, "PBEsol": 3.15}], "agreement": {"margin": 0.05, "all methods": {"on_each_member's_sign": {"agree": 3, "disagree": 0}, "on_each_pair's_order": {"agree": 2, "disagree": 0, "too_close_to_tell": 1}}, "RPBE against r²SCAN+rVV10": {"on_each_member's_sign": {"agree": 3, "disagree": 0}, "on_each_pair's_order": {"agree": 2, "disagree": 0, "too_close_to_tell": 1}, "mean_difference": -0.26, "mean_absolute_difference_as_percent_of_the_mean_size": 7.4, "mean_absolute_difference_in_changes_between_members_as_percent_of_their_mean_size": 43.9}, "PBEsol against r²SCAN+rVV10": {"on_each_member's_sign": {"agree": 3, "disagree": 0}, "on_each_pair's_order": {"agree": 2, "disagree": 0, "too_close_to_tell": 1}, "mean_difference": -0.163, "mean_absolute_difference_as_percent_of_the_mean_size": 4.8, "mean_absolute_difference_in_changes_between_members_as_percent_of_their_mean_size": 65.9}}}]}